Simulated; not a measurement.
{"series": "Crystals of P and Rh", "what_changes": "the composition, and with it the structure", "about": "These values are gathered from the members' own records, and the series may have further members that aren't given here. A pair of members is compared in the methods that have both. The methods disagree on it if two put it in opposite orders, each by more than any stated margin, and it's otherwise too close to tell if one is within that margin. Signs are counted likewise. A percentage is null where the mean size is within the margin. Agreement between methods doesn't show that they're right.", "quantities": [{"quantity": "the static energy of formation from the elements, in eV an atom", "methods_and_checks": ["Plane-wave PAW DFT, with no Hubbard U or spin–orbit coupling. rev-vdW-DF2 made the structures, and the other functionals are single points on those. Each energy had a search for lower electronic states, and is extrapolated to no smearing. optB88-vdW is close kin to rev-vdW-DF2, so their agreement shows little, and RPBE has no dispersion, which leaves layered and molecular crystals strained or unbound. P is counted from black phosphorus. This sort of solid hasn't been checked against measurements here."], "members": [{"member": "RhP3 in Im-3 (204)", "rev-vdW-DF2": -0.602, "r²SCAN+rVV10": -0.669, "optB88-vdW": -0.576, "RPBE": -0.604}, {"member": "RhP2 in P2_1/c (14)", "rev-vdW-DF2": -0.684, "r²SCAN+rVV10": -0.749, "optB88-vdW": -0.652, "RPBE": -0.657}, {"member": "Rh3P2 in P-4m2 (115)", "rev-vdW-DF2": -0.662, "r²SCAN+rVV10": -0.756, "optB88-vdW": -0.623, "RPBE": -0.68}, {"member": "Rh2P in Fm-3m (225)", "rev-vdW-DF2": -0.721, "r²SCAN+rVV10": -0.837, "optB88-vdW": -0.685, "RPBE": -0.758}], "agreement": {"margin": 0.01, "all methods": {"on_each_member's_sign": {"agree": 4, "disagree": 0}, "on_each_pair's_order": {"agree": 5, "disagree": 1}}, "r²SCAN+rVV10 against rev-vdW-DF2": {"on_each_member's_sign": {"agree": 4, "disagree": 0}, "on_each_pair's_order": {"agree": 5, "disagree": 0, "too_close_to_tell": 1}, "mean_difference": -0.0855, "mean_absolute_difference_as_percent_of_the_mean_size": 12.8, "mean_absolute_difference_in_changes_between_members_as_percent_of_their_mean_size": 47.5}, "optB88-vdW against rev-vdW-DF2": {"on_each_member's_sign": {"agree": 4, "disagree": 0}, "on_each_pair's_order": {"agree": 6, "disagree": 0}, "mean_difference": 0.0333, "mean_absolute_difference_as_percent_of_the_mean_size": 5.0, "mean_absolute_difference_in_changes_between_members_as_percent_of_their_mean_size": 11.3}, "RPBE against rev-vdW-DF2": {"on_each_member's_sign": {"agree": 4, "disagree": 0}, "on_each_pair's_order": {"agree": 5, "disagree": 1}, "mean_difference": -0.0075, "mean_absolute_difference_as_percent_of_the_mean_size": 3.1, "mean_absolute_difference_in_changes_between_members_as_percent_of_their_mean_size": 54.9}}}]}